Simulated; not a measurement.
{"material": "InGaTe2", "space_group": "I4/mcm (140)", "method": "Plane-wave PAW DFT, on a perfect, fully ordered crystal, which may really be disordered, or stable only at another pressure or temperature. The main method, r²SCAN, relaxed it at 0 K within its space group, and searched its primitive cell for a lower electronic or magnetic state.", "no_result": "In r²SCAN it has a gap, of 0.077 eV on its k-mesh, and no Fermi surface was found, so no Hall coefficient was calculated.", "structure_in_r²SCAN": {"conventional_cell": {"lengths_A": [8.5383, 8.5383, 6.7857], "angles_deg": [90.0, 90.0, 90.0]}, "primitive_vectors_A": [[-4.2691, 4.2691, 3.3928], [4.2691, -4.2691, 3.3928], [4.2691, 4.2691, -3.3928]], "fractional_sites": [["In", 0.25, 0.25, 0.0], ["In", 0.75, 0.75, 0.0], ["Ga", 0.75, 0.25, 0.5], ["Ga", 0.25, 0.75, 0.5], ["Te", 0.6688, 0.1688, 0.8376], ["Te", 0.3312, 0.8312, 0.1624], ["Te", 0.1688, 0.3312, 0.5], ["Te", 0.8312, 0.6688, 0.5]]}, "run_times": ["r²SCAN relaxation of the crystal, with a search for lower electronic states, in the DFT code (8 atoms): 272 s on 32 vCPUs (AMD EPYC).", "r²SCAN Fermi sheets at 0 K, with their orbits in a magnetic field, in the DFT code (8 atoms): 32 s on 16 vCPUs (Intel Xeon)."]}